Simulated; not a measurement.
{"title": "A radical breaks one of a surface atom's bonds (the etchant: H; the surface: 4H-SiC(0001), with one H on each top Si atom; the site: 1; the bond: to *C (a back bond); the atom's end groups: H; the atom's bonds to the solid: 3; the atom that the radical attacks: its neighbour)", "sort": "a radical breaks one of a surface atom's bonds", "series": [{"series": "A radical breaks one of a surface atom's bonds (the etchant: H; the surface: 4H-SiC(0001), with one H on each top Si atom; the site: 1; the bond: to *C (a back bond); the atom's end groups: H; the atom's bonds to the solid: 3)", "what_changes": "the atom that the radical attacks", "here": "its neighbour"}, {"series": "A radical breaks one of a surface atom's bonds (the etchant: H; the surface: 4H-SiC(0001), with one H on each top Si atom; the site: 1; the atom's end groups at first: H; the atom that the radical attacks: its neighbour; the kind of bond: one to the solid; the earlier steps' gas: H₂)", "what_changes": "the number of earlier steps on that atom", "here": "0, (*C)₃SiH, bond to *C (a back bond)"}], "method": "The structures were to be converged with r²SCAN+rVV10 on a slab, in VASP 6.6.1, after any search for them with a learned potential.", "no_result": "The search with the potential found no path. Nor did the potential find a product that holds together.", "run_times": ["search for the step's paths with the learned potential PET-MAD and D3(BJ) (121 atoms): 4,065 s on 16 vCPUs (AMD EPYC).", "starts for a second search with the learned potential PET-MAD and D3(BJ) (121 atoms): 165 s on 8 vCPUs (AMD EPYC).", "searches for saddles and their ends with a learned potential, and not DFT (121 atoms): 168 s on one shared H100.", "search for the lowest product with the learned potential PET-MAD and D3(BJ) (121 atoms): 520 s on 16 vCPUs (AMD EPYC).", "r²SCAN+rVV10 relaxation in VASP, with the learned potential PET-MAD choosing the steps (120 atoms): 315 s on 16 vCPUs (AMD EPYC).", "r²SCAN+rVV10 single point in VASP, after a rough start in RPBE, 2 runs (120 atoms): 199 to 290 s each on 32 vCPUs (AMD EPYC).", "r²SCAN+rVV10 relaxation of a molecule in VASP, with the learned potential PET-MAD choosing the steps (1 atoms): 103 s on 8 vCPUs (AMD EPYC).", "r²SCAN+rVV10 single point of a molecule in VASP, after a rough start in RPBE (1 atoms): 146 s on 8 vCPUs (AMD EPYC).", "search for open lines to the bond with the learned potential PET-MAD and D3(BJ) (121 atoms): 353 s on 16 vCPUs (AMD EPYC).", "r²SCAN+rVV10 relaxation in VASP, with the learned potential PET-MAD choosing the steps (120 atoms): 227 s on 32 vCPUs (AMD EPYC).", "r²SCAN+rVV10 search for a direct attack in VASP, with the learned potential PET-MAD choosing the steps, 7 runs (121 atoms): 1,082 to 4,087 s each on 32 vCPUs (AMD EPYC, Intel Xeon)."]}